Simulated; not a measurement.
{"property": "cleavage with guests", "host": "Ir", "host_structure": "fcc", "plane": "(1 1 1)", "guest": "La on Ir sites", "coverage": "3.91 per nm², which is 1 in 4 of the plane's own cells", "series": ["The cleavage of fcc Ir on (1 1 1), with guests on Ir sites, 1 in 4 cells", "The cleavage of fcc Ir on (1 1 1), with La on Ir sites"], "definition": "The guests lie in an ordered sheet at the cut. The work of separation is the energy to part the crystal at a cut, per unit area, and so is the sum of the two new faces' energies. The rigid one moves the two sides apart with no atom relaxed, and the traction is its slope with the opening. The relaxed work's change for each guest is the guest's energy on the new face less that in the crystal, which is the segregation energy in Rice and Wang's theory of embrittlement. A negative one weakens the crystal. The number of guests is fixed, as in a fast fracture, and every cell is neutral. The relaxed work takes them from their lowest form in the crystal to their lowest on a face, and the rigid one parts the crystal as it has relaxed around them. The rigid values are those of one cut. The cut one layer further along, or one that leaves the guests on the other half, can be weaker. Other defects of the same atoms in the crystal, such as an interstitial guest beside a vacancy, weren't searched, and may be lower. The z axis is the plane's normal, so a slab's upper face is (1 1 1).", "method": "r²SCAN in VASP 6.6.1 (a patched build), on 28 sites that are 15.5 Å thick, in a cell of 5.44 × 5.44 Å at 60°, with about 12.5 Å of vacuum once they're apart. The learned potential PET-MAD ranked the plane's cuts, of which r²SCAN's lowest was taken, and searched the clean faces for a reconstruction in this cell. It then relaxed the guest from the faces' outermost Ir sites, and from each sort of Ir site in the crystal, in 22 relaxations. r²SCAN relaxed the lowest forms, and every value and structure here is DFT's. In the crystal the plane's lattice and the cell's lean were held, and its height relaxed on the coarser mesh, so the traction at no opening isn't quite zero. The guest was given no moment of its own in its relaxations. In the guest's relaxations, the host's own atoms were given moments only on a face whose clean form has some. Proposed forms in which a layer peels off, or a whole dense plane of a clean face slides onto other sites, were left out, since in a metastable crystal they begin another phase. The slab's middle, with 4 of its atoms, was held as in the crystal. The rest was relaxed on 25 k-points, and the energy is on 75 k-points, with Methfessel–Paxton smearing of 0.16 eV and, where its faces differ, a dipole correction. A relaxation had that only if the slab has a gap and its two vacuum levels differ by over 1 eV. The closed cell has the same points in the plane, and its cut was opened by lengthening its third vector, with fewer points along that as it opens, which can move the curve's tail by up to 3% of the work. All values are from plane waves to 600 eV and the PAW datasets Ir_sv_GW and La_GW. Stresses were corrected for the basis's Pulay stress. Moments, parallel on each face, were tried on any d elements among the atoms that lose bonds. A magnetic state is given if it's over 4 meV lower, so where moments are just setting in, a traction can be too high by a few per cent of the peak. PBEsol, RPBE and r²SCAN+rVV10 repeated the key energies, and the traction at r²SCAN's peak, as single points on its structures, strained to their own lattices, but for r²SCAN+rVV10, which is on r²SCAN's. The other functionals had the starting moments of r²SCAN's magnetic states, and tried no others. Bader's charges are from critic2. Neighbours are listed out to 3.32 Å, or to 1.22 times the nearest one's distance if that is more, and gaps are those on the k-mesh. There is no spin–orbit coupling, zero-point motion or temperature.", "known_errors": "On the cases calculated so far, the main method missed its check against published measurements, most of them taken from abstracts or at second hand: against solutes' measured enthalpies of segregation to elements' surfaces, the sign was right in 63 of 69. The size was off by 85% (0.33 eV) at the median of 30, and typically 1.7 times the measured one, and the order was right in 87% of the pairs whose measurements differ by over 30%. In a few tests, a finer k-mesh, a thicker slab or single points in a second code, our DFT code, moved a guest's change in the relaxed work by about 0.01 eV, or under 1% of its cell's work. A harder search of 9 random cases moved none by over 0.01 eV. Those forms are included, but a face, or a guest on a site, may have a lower one too. The changes in the rigid work and the traction depend far more on the guest's form, and on how it lies to the cut: with N in AlN, two equally low forms give the first as 0.0 and −1.0 eV. ", "doubts": ["Some of these results are doubtful; see the notes after them."], "change_in_the_relaxed_work_eV_per_guest": {"r2SCAN": -4.24, "PBEsol": -3.99, "RPBE": -3.77, "r2SCAN+rVV10": -4.31}, "agreement_on_that_change": "The methods agree on the sign. They span 0.54 eV, or 13% of their mean size.", "change_in_the_relaxed_work_percent": {"r2SCAN": -52.6, "PBEsol": -47.2, "RPBE": -55.6, "r2SCAN+rVV10": -45.7}, "change_in_the_rigid_work_eV_per_guest": {"r2SCAN": -1.77, "PBEsol": -1.71, "RPBE": -1.57, "r2SCAN+rVV10": -1.84}, "change_in_the_peak_traction_percent": {"r2SCAN": -28.9, "PBEsol": -26.5, "RPBE": -29.0, "r2SCAN+rVV10": -27.4}, "agreement_on_the_traction's_change": "The methods agree on the sign. They span 2.5 percentage points, or 9% of their mean size.", "relaxed_work_of_separation_J_per_m2": {"with_guests": {"r2SCAN": 2.39, "PBEsol": 2.81, "RPBE": 1.843, "r2SCAN+rVV10": 3.2}, "clean": {"r2SCAN": 5.04, "PBEsol": 5.33, "RPBE": 4.15, "r2SCAN+rVV10": 5.9}}, "peak_traction_GPa": {"with_guests": {"r2SCAN": 30.2, "PBEsol": 32.9, "RPBE": 26.5, "r2SCAN+rVV10": 32.7}, "clean": {"r2SCAN": 42.5, "PBEsol": 44.7, "RPBE": 37.3, "r2SCAN+rVV10": 45.1}}, "cut": {"bonds_broken_in_the_cell": "12 Ir–Ir of 2.72 Å", "outermost_atoms": "4 Ir on both faces", "gap_between_its_atomic_planes_ang": 2.22}, "perfect_crystal_r2SCAN": {"space_group": "Fm-3m (225)", "conventional_cell_to_which_the_indices_refer": {"a_ang": 3.843}, "atoms": [{"element": "Ir", "neighbours_ang": "12 Ir at 2.718", "bader_charge_e": 0.0}]}, "guest_in_the_crystal_r2SCAN": {"distance_from_the_cut's_middle_ang": 1.2, "neighbours_ang": "6 Ir at 2.718, 6 Ir at 2.891", "bader_charge_e": 1.3, "expansion_along_the_normal_ang": 0.31, "starts_on_the_coarser_mesh": [{"start": "one of the search's", "ended": "as the one given"}], "structure": {"cell_ang": [[5.435, 0.0, 0.0], [2.718, 4.707, 0.0], [-2.718, -1.569, 15.846]], "atoms_ang": ["Ir 1.359 0.785 1.104", "Ir 2.713 1.567 3.433", "Ir 4.077 2.354 5.669", "Ir 5.430 3.135 7.905", "Ir 6.794 3.923 10.052", "Ir 8.122 4.689 12.310", "Ir 2.686 3.156 1.272", "Ir 4.077 3.928 3.433", "Ir 5.430 4.710 5.677", "Ir 6.794 5.498 7.905", "Ir 8.149 6.279 10.149", "Ir 9.512 7.097 12.310", "Ir 10.871 7.845 14.714", "Ir 4.077 0.748 1.272", "Ir 5.440 1.567 3.433", "Ir 6.794 2.348 5.677", "Ir 8.158 3.135 7.905", "Ir 9.512 3.918 10.149", "Ir 10.902 4.689 12.310", "Ir 12.230 5.492 14.714", "Ir 5.467 3.156 1.272", "Ir 6.794 3.923 3.530", "Ir 8.158 4.710 5.677", "Ir 9.512 5.492 7.913", "Ir 10.875 6.279 10.149", "Ir 12.230 7.061 12.478", "Ir 13.589 7.845 14.714", "La 9.512 5.492 14.714"]}}, "guest_on_a_face_r2SCAN": {"face": "upper", "height_over_the_host's_outermost_atom_ang": 1.18, "neighbours_ang": "6 Ir at 2.963", "bader_charge_e": 1.51, "work_function_eV": {"upper_face": 2.19, "lower_face": 5.53}, "starts_on_the_coarser_mesh": [{"start": "one of the search's", "ended": "as the one given"}], "structure": {"cell_ang": [[5.435, 0.0, 0.0], [2.718, 4.707, 0.0], [0.0, 0.0, 25.8]], "atoms_ang": ["Ir 1.360 0.784 6.299", "Ir 2.719 1.568 8.459", "Ir 4.077 2.353 10.674", "Ir 5.436 3.137 12.907", "Ir 6.795 3.922 15.109", "Ir 8.156 4.708 17.334", "Ir 2.720 3.136 6.299", "Ir 4.077 3.921 8.459", "Ir 5.435 4.707 10.674", "Ir 6.795 5.491 12.907", "Ir 8.154 6.275 15.130", "Ir 9.513 7.057 17.334", "Ir 10.893 7.832 19.505", "Ir 4.077 0.785 6.299", "Ir 5.436 1.568 8.459", "Ir 6.795 2.351 10.674", "Ir 8.154 3.137 12.907", "Ir 9.513 3.922 15.130", "Ir 10.869 4.708 17.334", "Ir 12.231 5.515 19.505", "Ir 5.435 3.136 6.299", "Ir 6.795 3.922 8.465", "Ir 8.155 4.707 10.674", "Ir 9.513 5.491 12.907", "Ir 10.872 6.275 15.130", "Ir 12.231 7.060 17.380", "Ir 13.568 7.832 19.505", "La 9.513 5.491 20.686"]}}, "clean_slab_r2SCAN": {"work_function_eV": 5.52, "largest_move_from_the_crystal's_sites_ang": 0.06}, "rigid_opening_with_guests_r2SCAN": {"columns": ["opening_ang", "energy_J_per_m2", "traction_GPa", "largest_moment_muB"], "rows": ["0 | 0.0 | 0.24 | –", "0.25 | 0.386 | 25.5 | –", "0.45 | 0.958 | 30.2 | –", "0.65 | 1.55 | 28.5 | –", "0.9 | 2.2 | 23.3 | –", "1.4 | 3.09 | 12.9 | –", "2.2 | 3.718 | 4.21 | –", "apart | 4.01 | – | 0.33"]}, "rigid_opening_clean_r2SCAN": {"columns": ["opening_ang", "energy_J_per_m2", "traction_GPa"], "rows": ["0 | 0.0 | 0.13", "0.25 | 0.559 | 36.9", "0.45 | 1.374 | 42.5", "0.65 | 2.193 | 38.8", "0.9 | 3.059 | 30.3", "1.4 | 4.162 | 15.0", "2.2 | 4.844 | 4.21", "apart | 5.117 | –"]}, "notes_on_the_results": {"doubts": ["From either of two starts, a single point for PBEsol's value kept under half the moments of the state that it repeats, so it may be another magnetic state's.", "From either of two starts, a single point for RPBE's value kept under half the moments of the state that it repeats, so it may be another magnetic state's.", "r²SCAN gave the host's atoms at the faces moments of up to 0.33 μB, though the crystal isn't a magnet. It tends to overstate metals' magnetism."]}, "run_times": ["r²SCAN relaxation of the crystal, in VASP (1 atoms): 229 s on 16 vCPUs (AMD EPYC).", "a search of cuts and their faces on the learned potential PET-MAD (7 atoms): 72 s on 16 vCPUs (Intel Xeon).", "r²SCAN relaxation of a slab, in VASP (7 atoms): 129 s on 16 vCPUs (AMD EPYC).", "r²SCAN trial of moments, in VASP (7 atoms): 237 s on 16 vCPUs (Intel Xeon).", "r²SCAN relaxation of a slab, from a shake, in VASP (7 atoms): 463 s on 16 vCPUs (Intel Xeon).", "a search of faces in a wider cell on the learned potential PET-MAD (28 atoms): 228 s on 16 vCPUs (AMD EPYC).", "r²SCAN relaxation of a slab, in VASP, 2 runs (28 atoms): 318 to 13,057 s each on 32 vCPUs (AMD EPYC).", "r²SCAN trial of moments, in VASP (28 atoms): 802 s on 32 vCPUs (AMD EPYC).", "r²SCAN relaxation of a slab, from a shake, in VASP (28 atoms): 2,228 s on 32 vCPUs (AMD EPYC).", "a search of a guest's sites on the learned potential PET-MAD (28 atoms): 93 s on 16 vCPUs (Intel Xeon).", "r²SCAN single point of the closed cell, in VASP, 3 runs (28 atoms): 291 to 1,810 s each on 32 vCPUs (AMD EPYC).", "r²SCAN single point of a slab, in VASP, 4 runs (28 atoms): 867 to 3,229 s each on 32 vCPUs (AMD EPYC, Intel Xeon).", "r²SCAN single point of a partly opened cut, in VASP, 12 runs (28 atoms): 610 to 7,624 s each on 32 vCPUs (AMD EPYC, Intel Xeon).", "PBEsol relaxation of the crystal, in VASP (1 atoms): 30 s on 16 vCPUs (AMD EPYC).", "PBEsol single point of the closed cell, in VASP, 2 runs (28 atoms): 295 to 1,504 s each on 32 vCPUs (AMD EPYC, Intel Xeon).", "PBEsol single point of a slab, in VASP, 5 runs (28 atoms): 320 to 8,015 s each on 32 vCPUs (AMD EPYC, Intel Xeon).", "PBEsol single point of a partly opened cut, in VASP, 2 runs (28 atoms): 283 to 1,899 s each on 32 vCPUs (AMD EPYC, Intel Xeon).", "RPBE relaxation of the crystal, in VASP (1 atoms): 33 s on 16 vCPUs (AMD EPYC).", "RPBE single point of the closed cell, in VASP, 2 runs (28 atoms): 279 to 1,828 s each on 32 vCPUs (AMD EPYC).", "RPBE single point of a slab, in VASP, 5 runs (28 atoms): 313 to 8,047 s each on 32 vCPUs (AMD EPYC, Intel Xeon).", "RPBE single point of a partly opened cut, in VASP, 2 runs (28 atoms): 412 to 1,776 s each on 32 vCPUs (AMD EPYC).", "r²SCAN+rVV10 single point of the closed cell, in VASP, 2 runs (28 atoms): 389 to 1,629 s each on 32 vCPUs (AMD EPYC, Intel Xeon).", "r²SCAN+rVV10 single point of a slab, in VASP, 4 runs (28 atoms): 949 to 17,174 s each on 32 vCPUs (AMD EPYC, Intel Xeon).", "r²SCAN+rVV10 single point of a partly opened cut, in VASP, 2 runs (28 atoms): 936 to 1,967 s each on 32 vCPUs (AMD EPYC, Intel Xeon).", "r²SCAN relaxation of the crystal with its guest, in VASP, 2 runs (28 atoms): 2,745 to 13,654 s each on 32 vCPUs (AMD EPYC)."]}